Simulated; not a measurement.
{"series": "Single impacts of F on a free sheet of graphene, along the normal, aimed at a point 0.1 Å from the highest C atom", "what_changes": "the impact's energy", "about": "These values are gathered from the members' own records, and the series may have further members that aren't given here. A pair of members is compared in the methods that have both. The methods disagree on it if two put it in opposite orders, each by more than any stated margin, and it's otherwise too close to tell if one is within that margin. Signs are counted likewise. A percentage is null where the mean size is within the margin. Agreement between methods doesn't show that they're right.", "quantities": [{"quantity": "the share of its energy that the projectile takes away, in %", "methods_and_checks": ["Each value is from one trajectory of a neutral atom into a slab at rest, by Born–Oppenheimer dynamics in VASP in the functional that is named. It hasn't been checked against measurements. The periodic cells are small, which can change what leaves and the damage. Such cells were tested against much larger ones with Ar, on a learned potential. Where either cell lost an atom off its top, both lost as many in about 70%. The counts of broken bonds differed by 28% of their mean. Bonds are judged by distance."], "members": [{"member": "5 eV", "note": "In r²SCAN: The F is reflected, but lacks 0.37 eV along the normal to get away, and so would fall back, which wasn't followed. Nothing else leaves within 126 fs. No bond is left broken or new. Its own record lists a doubt.", "r²SCAN": 0.0}, {"member": "25 eV", "note": "In r²SCAN: The F is reflected, but lacks 0.81 eV along the normal to get away, and so would fall back, which wasn't followed. Nothing else leaves within 179 fs. No bond is left broken or new. Its own record lists a doubt.", "r²SCAN": 0.0}]}, {"quantity": "the projectile's greatest depth beneath the host's highest atom, in Å", "methods_and_checks": ["Each value is from one trajectory of a neutral atom into a slab at rest, by Born–Oppenheimer dynamics in VASP in the functional that is named. It hasn't been checked against measurements."], "members": [{"member": "5 eV", "note": "Its own record lists a doubt.", "r²SCAN": -1.17}, {"member": "25 eV", "note": "Its own record lists a doubt.", "r²SCAN": -0.82}]}, {"quantity": "the greatest kinetic energy of any of the slab's atoms, in eV", "methods_and_checks": ["Each value is from one trajectory of a neutral atom into a slab at rest, by Born–Oppenheimer dynamics in VASP in the functional that is named. It hasn't been checked against measurements."], "members": [{"member": "5 eV", "note": "Its own record lists a doubt.", "r²SCAN": 2.89}, {"member": "25 eV", "note": "Its own record lists a doubt.", "r²SCAN": 16.13}]}, {"quantity": "the potential energy at the step with the greatest force on the projectile, in eV", "methods_and_checks": ["Single points in VASP on structures from one r²SCAN trajectory for each member, counted from the slab at rest and the projectile far away. All the methods share those structures, and what an impact leaves is partly chance, so their agreement doesn't make a jump between members a trend. No such energy has been checked against a measurement."], "members": [{"member": "5 eV", "note": "Its own record lists a doubt.", "r²SCAN": 3.11, "r²SCAN+rVV10": 3.03, "PBEsol": 2.51, "RPBE": 3.59}, {"member": "25 eV", "note": "Its own record lists a doubt.", "r²SCAN": 14.19, "r²SCAN+rVV10": 14.11, "PBEsol": 13.41, "RPBE": 14.76}], "agreement": {"margin": 0.2, "all methods": {"on_each_member's_sign": {"agree": 2, "disagree": 0}, "on_each_pair's_order": {"agree": 1, "disagree": 0}}, "r²SCAN+rVV10 against r²SCAN": {"on_each_member's_sign": {"agree": 2, "disagree": 0}, "on_each_pair's_order": {"agree": 1, "disagree": 0}, "mean_difference": -0.08, "mean_absolute_difference_as_percent_of_the_mean_size": 0.9, "mean_absolute_difference_in_changes_between_members_as_percent_of_their_mean_size": 0.0}, "PBEsol against r²SCAN": {"on_each_member's_sign": {"agree": 2, "disagree": 0}, "on_each_pair's_order": {"agree": 1, "disagree": 0}, "mean_difference": -0.69, "mean_absolute_difference_as_percent_of_the_mean_size": 8.0, "mean_absolute_difference_in_changes_between_members_as_percent_of_their_mean_size": 1.6}, "RPBE against r²SCAN": {"on_each_member's_sign": {"agree": 2, "disagree": 0}, "on_each_pair's_order": {"agree": 1, "disagree": 0}, "mean_difference": 0.525, "mean_absolute_difference_as_percent_of_the_mean_size": 6.1, "mean_absolute_difference_in_changes_between_members_as_percent_of_their_mean_size": 0.8}}}]}